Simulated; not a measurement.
{"material": "amorphous Ge₄₀Si₇Se₅₃", "family": "chalcogenide glasses", "design": {"Ge": 40, "As": 0, "Sb": 0, "Si": 7, "Ga": 0, "chalcogens": {"Se": 100}}, "nominal_atomic_percent": {"Ge": 40, "Si": 7, "Se": 53.0}, "method": "One small cell of this glass, which a learned potential quenched from the melt. r²SCAN-D3 in the DFT code relaxed the atoms without spin, in a cell whose volume the potential had set, and HSE06 was run on the result. A gap lies between a cell's highest filled and lowest empty levels at Γ. The gap without tail states leaves about four orbitals per hundred atoms out of each band. The formation energy is from the elements' crystals, with no correction. The quench is many orders of magnitude faster than any real melt's, and the glass has no hydrogen or pores, so a deposited film may be denser or lighter. This composition may crystallise or unmix when it is really melted. In tests r²SCAN-D3 lowered the potential's resting cells by 20 to 75 meV/atom, so the potential's structures are approximate.", "check_against_measurements": "None of these values has been checked against measurements.", "atoms_in_the_cell": {"Ge": 32, "Se": 43, "Si": 5}, "shows_crystalline_order": false, "formation_energy_ev_per_atom": -0.171, "r2scan_gap_ev": 0.964, "r2scan_gap_without_tail_states_ev": 1.643, "hse06_gap_ev": 1.278, "hse06_gap_without_tail_states_ev": 2.033, "relaxation": {"converged": true, "steps": 18, "energy_change_ev": -2.65, "largest_force_left_ev_per_angstrom": 0.039}, "structure_from_the_learned_potential": {"cubic_cell_side_angstrom": 13.027, "positions_angstrom": {"Ge": [[6.828, 5.434, 9.834], [5.511, 10.38, 0.478], [1.67, 1.494, 4.566], [6.722, 1.144, 12.991], [9.151, 11.639, 1.67], [12.646, 7.505, 1.356], [7.483, 7.97, 2.448], [10.204, 4.272, 10.763], [12.661, 4.389, 10.161], [12.155, 0.557, 9.899], [8.689, 8.918, 12.131], [5.943, 1.751, 7.289], [7.804, 4.157, 3.712], [7.742, 5.479, 12.724], [6.721, 1.039, 3.481], [5.014, 8.727, 6.651], [3.518, 6.082, 10.523], [10.061, 9.164, 6.072], [10.892, 1.37, 3.523], [5.961, 0.05, 9.172], [8.641, 12.214, 5.414], [2.991, 10.373, 4.562], [3.949, 2.501, 11.078], [1.243, 9.532, 11.13], [11.736, 11.396, 0.337], [12.749, 4.251, 3.013], [2.313, 10.215, 1.227], [5.535, 4.118, 8.042], [1.763, 6.861, 4.179], [11.04, 10.492, 9.412], [1.719, 4.697, 0.357], [11.422, 2.351, 12.893]], "Se": [[8.958, 4.854, 8.519], [0.058, 4.717, 7.812], [4.206, 1.596, 5.462], [12.241, 6.62, 3.732], [2.022, 4.168, 4.522], [9.857, 6.445, 11.925], [3.291, 4.052, 8.929], [12.978, 9.932, 2.114], [0.798, 9.807, 5.374], [8.417, 7.323, 5.819], [0.99, 6.077, 11.295], [7.556, 11.692, 12.654], [10.889, 8.09, 8.329], [2.994, 11.973, 2.886], [8.868, 2.044, 2.338], [6.445, 2.094, 10.608], [2.91, 7.781, 7.713], [8.417, 10.768, 7.222], [0.927, 1.159, 6.913], [12.559, 1.073, 1.82], [8.758, 5.806, 2.084], [10.404, 0.433, 11.689], [11.738, 9.478, 11.623], [11.284, 3.302, 5.024], [4.592, 10.234, 11.193], [0.68, 10.686, 8.946], [7.907, 1.493, 5.85], [5.314, 5.331, 5.953], [3.82, 11.142, 6.729], [4.409, 8.53, 4.177], [5.476, 3.858, 2.655], [6.512, 7.872, 0.063], [9.543, 9.146, 1.518], [0.498, 2.347, 11.227], [10.696, 1.933, 8.418], [2.106, 6.904, 1.625], [10.911, 12.335, 4.718], [4.155, 4.728, 12.589], [4.258, 0.587, 0.159], [7.24, 11.486, 3.576], [7.08, 7.857, 9.297], [1.441, 11.855, 12.337], [3.423, 0.239, 9.462]], "Si": [[1.985, 9.793, 7.319], [3.585, 12.225, 11.474], [4.338, 3.749, 4.623], [8.814, 7.119, 8.033], [12.334, 2.711, 7.055]]}}, "structure_relaxed_by_dft": {"cubic_cell_side_angstrom": 13.027, "positions_angstrom": {"Ge": [[7.191, 5.602, 9.914], [5.62, 9.982, 0.286], [1.656, 1.385, 4.48], [7.034, 0.791, 12.672], [8.988, 11.271, 1.508], [12.802, 7.615, 1.084], [7.302, 7.782, 2.387], [10.215, 4.1, 10.808], [12.71, 4.257, 10.197], [12.151, 0.43, 10.086], [8.866, 8.478, 12.165], [5.897, 1.918, 7.255], [7.006, 3.973, 3.588], [7.917, 5.128, 13.008], [6.095, 0.856, 3.369], [4.969, 8.387, 6.585], [3.65, 6.136, 10.409], [10.064, 9.17, 5.71], [10.493, 1.499, 3.32], [6.004, 0.203, 9.214], [8.537, 12.176, 5.222], [2.994, 10.567, 4.863], [4.04, 2.661, 11.165], [0.941, 9.529, 11.541], [11.383, 11.992, 0.54], [0.221, 4.194, 3.303], [2.336, 10.456, 1.426], [5.84, 4.352, 8.095], [1.455, 7.448, 3.78], [11.346, 10.587, 9.121], [1.921, 4.887, 0.218], [11.803, 2.509, 0.017]], "Se": [[9.305, 4.933, 8.573], [0.276, 4.326, 7.889], [3.878, 2.166, 5.819], [12.135, 6.479, 3.324], [1.832, 5.094, 5.079], [10.112, 6.081, 12.323], [3.572, 4.03, 8.955], [0.126, 9.86, 2.234], [0.779, 10.088, 5.678], [8.642, 7.118, 5.83], [1.084, 6.09, 11.021], [7.719, 11.015, 12.394], [11.275, 8.252, 7.889], [2.864, 12.392, 3.384], [7.572, 2.159, 1.794], [6.55, 2.318, 10.612], [2.762, 7.584, 7.624], [8.262, 10.621, 6.901], [0.629, 0.604, 6.542], [12.557, 0.947, 1.894], [8.499, 5.552, 2.421], [10.404, 0.678, 11.92], [11.457, 9.841, 11.479], [11.432, 3.306, 5.036], [4.393, 9.996, 11.12], [0.941, 10.663, 9.246], [7.66, 1.422, 5.505], [5.446, 5.597, 6.027], [3.94, 11.01, 7.027], [4.311, 8.783, 4.106], [4.662, 4.346, 2.742], [6.572, 7.482, 12.954], [9.529, 8.904, 1.825], [0.659, 2.253, 11.252], [10.753, 1.679, 8.419], [2.305, 7.09, 1.34], [10.768, 12.382, 4.569], [4.305, 4.875, 12.513], [4.636, 0.171, 0.245], [7.145, 11.501, 3.279], [7.677, 8.069, 9.387], [1.495, 11.973, 12.494], [3.499, 0.223, 9.58]], "Si": [[2.056, 9.683, 7.53], [3.635, 12.097, 11.538], [3.954, 4.279, 4.858], [9.235, 7.194, 7.995], [12.363, 2.439, 6.984]]}}, "run_times": ["a learned potential's quench at 0.5 K/ps in LAMMPS, 4 melts to a run, 4 runs (400 atoms): 7,090 to 7,189 s each on 4 vCPUs (AMD EPYC).", "a learned potential's quench of 6 small cells in LAMMPS (80 atoms): 209 s on 4 vCPUs (AMD EPYC).", "r²SCAN-D3 relaxation, 6 runs (79 to 81 atoms): 82 to 441 s each on 16 vCPUs (AMD EPYC, Intel Xeon).", "r²SCAN-D3 single point, 6 runs (79 to 81 atoms): 16 to 42 s each on 16 vCPUs (Intel Xeon).", "HSE06 single point, 6 runs (79 to 81 atoms): 170 to 481 s each on 16 vCPUs (AMD EPYC, Intel Xeon)."]}